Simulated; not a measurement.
{"step": "SiCH3* → CH3* + Si*", "face": "NiSi₂(111)", "method": "r²SCAN+rVV10 single points in two plane-wave PAW programs, our DFT code and VASP 6.6.1 (at 600 eV, mostly on its GW or hard potentials, with real-space projectors and from a rough start in RPBE), on a saddle and the minima on its two sides, as rev-vdW-DF2 made them from a learned potential's path. They share the slab of 108 atoms, the k-mesh and the smearing. Both values are without spin, so that they can be compared. rev-vdW-DF2 found no moment at the saddle, though r²SCAN may have a lower, magnetic state. The minima needn't be the lowest states of the reactants and products, and a star marks what is adsorbed. This tests the programs, and says nothing of the functional's own error.", "bonded": {"before": "Si to 1 Ni and 2 Si", "top": "C to 1 Si; Si to 1 Ni and 3 Si", "after": "C to 1 Si; Si to 1 Ni and 2 Si"}, "top_above_the_minimum_before_it_eV": {"our DFT code": 1.024, "VASP": 1.016, "difference": "0.008 eV, 0.8% of their mean size"}, "top_above_the_minimum_after_it_eV": {"our DFT code": 0.866, "VASP": 0.866, "difference": "0.000 eV, 0.0% of their mean size"}, "run_times": ["r²SCAN+rVV10 single point on a slab in our DFT code, with a search for lower electronic states, 3 runs (113 atoms): 161 to 316 s each on 16 vCPUs (AMD EPYC, Intel Xeon)."]}